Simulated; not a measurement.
{"title": "Ordered monolayers of R–NH₂ (R = 1H,1H,2H,2H-perfluorodecyl) on bare monoclinic ZrO₂(-111)", "method": "Plane-wave PAW DFT in VASP 6.6.1, at 0 K with no vibrations. rev-vdW-DF2 relaxed the structures, and r²SCAN+rVV10, optB88-vdW and BEEF-vdW are single points on those. The three vdW-DFs use VASP's recommended PAW datasets at 500 eV, and r²SCAN+rVV10 harder ones at 600 eV. The single points have real-space projectors, a dipole correction and on a metal a finer mesh of k-points than the relaxations. Smearing is Gaussian, of 0.15 eV on a metal and otherwise 0.03, and energies are extrapolated to none. At each density, rigid molecules with extended chains were packed from random starts, the learned potential PET-MAD-S with D3 relaxed and varied the best of those, and DFT relaxed the lowest few. The free molecule is the lowest of up to four conformers, with its chain extended. A second search on the potential began from the lowest arrangements of the heads and their protons that it had found with ethyl tails.", "known_errors": "This kind of calculation missed our marks against measured monolayers, each of which was compared at its measured density, or else at the one with the lowest energy per molecule. For 33 layers the change of work function was off by 0.5 to 0.6 eV (69 to 87%, by the functional), mostly too negative, which is about as poor as guessing one value. Only 8 of those were measured from a clean face, and there rev-vdW-DF2 was off by 0.4 eV (56%). The tilts of 22 were off by 23° (109%), mostly too large. The thicknesses of 13 were off by 18%, and the densities of 18 by 19%, both mostly too small. The energies are unchecked. A second, harder search of 55 random layers found a packing over 0.1 eV lower for 3 of them, by up to 0.3 eV (16%). It moved their changes of work function, which depend strongly on the packing, by about 0.14 eV (12%) on average, and by up to 1.6 eV. Finer k-points moved 16 layers' energies by at most 0.02 eV (0.3% on average). The layer is a perfect crystal with at most three molecules in its cell, on a flat face. So small a cell can space the heads unevenly, which overstates a layer's crowding. A real layer has disordered chains, domains and pinholes, and may rebuild the face, as thiolates do on Cu, Ag and Au by binding adatoms. The search started from the stated form of the head, with acidic protons free to move, so another form may be lower. No barrier to forming the layer, or to its falling apart, was calculated. The energies leave out the entropy that a gas loses on binding, and any solvent, so they don't by themselves say which density forms. ", "face": {"name": "bare monoclinic ZrO₂(-111)", "made": "The slab was cut from the bulk crystal, with 3 trilayers, of which the lowest is held. Its back is bare and relaxed. It keeps the lattice constants of r²SCAN+rVV10, and was relaxed again in each layer's own cell."}, "molecule": {"formula": "C₁₀H₆F₁₇N", "smiles": "NCCC(F)(F)C(F)(F)C(F)(F)C(F)(F)C(F)(F)C(F)(F)C(F)(F)C(F)(F)F", "R": "1H,1H,2H,2H-perfluorodecyl"}, "equation": "R–NH₂ → RNH₂*", "notation": "* marks what is on the face, and a negative energy is downhill from the clean face and the gas. A tilt is from the face's normal, and the thickness runs from the clean face's highest atom to each molecule's highest, both other than H, and is averaged over the cell's molecules. The change of work function is that of the vacuum level over the face, against that under the slab. It leaves out band bending.", "layers": [{"molecules_per_nm²": 3.38, "area_per_molecule_Å²": 29.6, "molecules_in_the_cell": 3, "k_points": "2×3", "energy_of_the_equation_per_molecule_eV": {"rev-vdW-DF2": -1.72, "r²SCAN+rVV10": -2.01, "optB88-vdW": -2.28, "BEEF-vdW": -1.59}, "energy_per_area_in_rev-vdW-DF2_eV_per_nm²": -5.8, "change_of_work_function_eV": {"rev-vdW-DF2": -1.05, "r²SCAN+rVV10": -1.03, "optB88-vdW": -1.05, "BEEF-vdW": -1.0}, "tilt_of_each_tail_degrees": [36, 37, 31], "thickness_Å": 12.6, "gauche_bonds_within_the_cell's_tails": 0, "each_molecule's_bonds_to_the_face_Å": ["N–Zr 2.44", "N–Zr 2.44", "N–Zr 2.48"], "packings_relaxed_with_the_potential": 238, "DFT's_other_packings_above_it_eV_per_molecule": [0.05, 0.08]}, {"molecules_per_nm²": 2.25, "area_per_molecule_Å²": 44.3, "molecules_in_the_cell": 1, "k_points": "3×3", "energy_of_the_equation_per_molecule_eV": {"rev-vdW-DF2": -1.99, "r²SCAN+rVV10": -2.27, "optB88-vdW": -2.53, "BEEF-vdW": -1.77}, "energy_per_area_in_rev-vdW-DF2_eV_per_nm²": -4.5, "change_of_work_function_eV": {"rev-vdW-DF2": -0.63, "r²SCAN+rVV10": -0.62, "optB88-vdW": -0.63, "BEEF-vdW": -0.6}, "tilt_of_each_tail_degrees": [57], "thickness_Å": 8.9, "gauche_bonds_within_the_cell's_tails": 0, "each_molecule's_bonds_to_the_face_Å": ["N–Zr 2.41"], "packings_relaxed_with_the_potential": 237, "DFT's_other_packings_above_it_eV_per_molecule": [0.11, 0.11]}], "between_the_densities": {"molecules_per_nm²_with_the_lowest_energy_per_molecule": {"rev-vdW-DF2": 2.25, "r²SCAN+rVV10": 2.25, "optB88-vdW": 2.25, "BEEF-vdW": 2.25}, "one_density_is_within_0.05_eV_of_the_lowest_in_every_method": true, "energy_of_each_added_molecule_eV": {"from 2.25 to 3.38 per nm²": {"rev-vdW-DF2": -1.2, "r²SCAN+rVV10": -1.5, "optB88-vdW": -1.8, "BEEF-vdW": -1.2}}, "note": "An added molecule's energy is a small difference between two layers, which magnifies their errors several times."}, "structure_of_one_layer": {"molecules_per_nm²": 3.38, "cell_Å": [[6.989, 11.115, 0.0], [-5.65, 3.705, 0.0], [0.0, 0.0, 42.0]], "atoms_Å": ["O 2.35 6.94 1.00 held", "O -0.62 7.85 1.45 held", "O -1.21 4.24 1.54 held", "Zr -1.77 9.76 1.90 held", "O 2.58 4.36 1.93 held", "Zr -1.82 6.30 2.15 held", "Zr 0.66 3.83 2.43 held", "O -3.85 5.73 2.14 held", "Zr -5.06 4.06 2.43 held", "O 0.23 5.85 2.95 held", "O 0.11 9.67 3.15 held", "O 2.94 6.80 3.50 held", "O -1.89 6.64 4.14", "O 1.03 3.90 4.52", "O -5.40 4.01 4.75", "Zr -0.11 5.76 5.06", "O -1.39 4.16 5.31", "Zr 0.40 9.69 5.29", "Zr 2.95 7.28 5.52", "O -1.57 9.13 5.57", "Zr -2.87 7.54 5.77", "O -3.86 5.58 6.12", "O 1.64 5.69 6.31", "O -1.08 6.71 6.64", "O 0.39 10.06 7.34", "O 3.24 7.31 7.71", "O -3.20 7.45 7.88", "Zr -4.22 5.50 8.42", "O -5.39 3.80 8.94", "Zr 2.03 5.74 8.49", "Zr -1.15 6.99 8.62", "O 0.03 5.18 8.68", "Zr -0.54 10.92 8.88", "O -1.67 9.02 9.30", "O -2.34 5.48 9.45", "O 0.49 2.79 9.89", "O -3.97 3.23 1.00 held", "O 5.70 11.56 1.45 held", "O -0.54 11.65 1.54 held", "Zr -2.44 2.35 1.90 held", "O 3.25 11.77 1.93 held", "Zr 4.50 10.01 2.15 held", "Zr 1.33 11.24 2.43 held", "O 2.47 9.44 2.14 held", "Zr 1.26 7.76 2.43 held", "O 0.90 13.26 2.95 held", "O -0.56 2.26 3.15 held", "O -3.38 3.10 3.50 held", "O 4.43 10.35 4.15", "O 1.71 11.32 4.52", "O 0.92 7.71 4.73", "Zr 0.57 13.18 5.06", "O 4.93 7.88 5.28", "Zr -0.27 2.28 5.34", "Zr -3.36 3.58 5.55", "O -2.25 1.72 5.57", "Zr 3.46 11.25 5.79", "O 2.46 9.28 6.11", "O 2.32 13.09 6.33", "O 5.25 10.43 6.65", "O -0.31 2.58 7.41", "O -3.08 3.60 7.76", "O 3.12 11.12 7.91", "Zr 2.12 9.20 8.38", "O 0.89 7.55 8.74", "Zr 2.72 13.13 8.53", "Zr 5.20 10.66 8.64", "O 0.71 12.56 8.63", "Zr -1.20 3.53 9.03", "O -2.30 1.56 9.29", "O 3.98 9.13 9.45", "O 1.04 10.10 9.88", "N -4.66 1.28 10.82", "C -5.66 1.92 11.68", "C -6.29 0.97 12.72", "C -7.32 1.71 13.55", "F -8.32 2.23 12.75", "F -6.71 2.79 14.17", "C -8.01 0.83 14.64", "F -8.82 -0.07 13.99", "F -7.04 0.13 15.31", "C -8.87 1.61 15.70", "F -8.04 2.50 16.33", "F -9.84 2.30 15.03", "C -9.54 0.74 16.82", "F -10.34 -0.20 16.23", "F -8.55 0.11 17.52", "C -10.42 1.57 17.83", "F -11.44 2.14 17.14", "F -9.64 2.55 18.38", "C -11.04 0.74 19.02", "F -10.04 0.11 19.69", "F -11.89 -0.19 18.49", "C -11.84 1.60 20.05", "F -10.99 2.49 20.65", "F -12.82 2.29 19.40", "C -12.53 0.81 21.21", "F -11.62 0.13 21.95", "F -13.16 1.70 22.01", "F -13.45 -0.06 20.73", "H -5.03 0.33 10.54", "H -3.79 1.11 11.34", "H -6.47 2.31 11.04", "H -5.21 2.79 12.19", "H -6.77 0.11 12.21", "H -5.52 0.57 13.40", "N 1.69 5.60 10.91", "C 0.73 6.55 11.50", "C 0.50 6.37 13.00", "C -0.58 7.32 13.53", "F -1.59 7.51 12.60", "F -0.05 8.56 13.80", "C -1.24 6.75 14.81", "F -1.95 5.64 14.42", "F -0.22 6.34 15.63", "C -2.19 7.66 15.66", "F -1.43 8.64 16.22", "F -3.11 8.23 14.82", "C -2.97 6.86 16.77", "F -3.91 6.10 16.14", "F -2.08 6.04 17.42", "C -3.69 7.73 17.86", "F -4.61 8.49 17.21", "F -2.77 8.53 18.46", "C -4.42 6.90 18.98", "F -3.48 6.23 19.71", "F -5.26 6.00 18.39", "C -5.27 7.77 19.97", "F -4.46 8.73 20.52", "F -6.27 8.38 19.27", "C -5.94 7.00 21.15", "F -5.02 6.44 21.96", "F -6.67 7.88 21.87", "F -6.76 6.03 20.68", "H 1.34 4.62 10.95", "H 2.61 5.63 11.37", "H -0.23 6.38 10.99", "H 1.05 7.58 11.26", "H 0.20 5.33 13.22", "H 1.42 6.57 13.57", "N 3.87 -0.21 11.44", "C 4.45 -1.33 12.22", "C 4.43 -1.22 13.75", "C 3.05 -1.31 14.36", "F 2.44 -2.49 13.97", "F 2.23 -0.29 13.91", "C 3.07 -1.28 15.93", "F 3.84 -2.33 16.35", "F 3.71 -0.12 16.31", "C 1.68 -1.34 16.64", "F 0.92 -0.29 16.19", "F 1.07 -2.50 16.27", "C 1.72 -1.27 18.21", "F 2.50 -2.29 18.67", "F 2.28 -0.08 18.58", "C 0.29 -1.37 18.89", "F -0.26 -2.58 18.56", "F -0.49 -0.38 18.39", "C 0.30 -1.25 20.45", "F 0.79 -0.02 20.79", "F 1.13 -2.21 20.97", "C -1.11 -1.41 21.11", "F -1.97 -0.49 20.57", "F -1.59 -2.66 20.87", "C -1.14 -1.20 22.67", "F -0.79 0.06 23.00", "F -2.41 -1.42 23.09", "F -0.32 -2.07 23.28", "H 4.20 0.70 11.79", "H 2.85 -0.17 11.54", "H 5.50 -1.42 11.88", "H 3.96 -2.25 11.88", "H 5.03 -2.04 14.16", "H 4.89 -0.28 14.09"]}, "run_times": ["rev-vdW-DF2 relaxation of a molecule in VASP, with the learned potential PET-MAD-S choosing the steps, 2 runs (34 atoms): 573 to 950 s each on 32 vCPUs (AMD EPYC, Intel Xeon).", "single points of a molecule in VASP, in rev-vdW-DF2, optB88-vdW, BEEF-vdW (34 atoms): 1,063 s on 32 vCPUs (AMD EPYC).", "single points of a molecule in VASP, in r²SCAN+rVV10 (34 atoms): 461 s on 32 vCPUs (AMD EPYC).", "search over packings with the learned potential PET-MAD-S and D3, 6 runs (102 to 174 atoms): 421 to 1,201 s each on 32 vCPUs (AMD EPYC, Intel Xeon).", "rev-vdW-DF2 relaxation in VASP, with the learned potential PET-MAD-S choosing the steps, 8 runs (70 to 174 atoms): 764 to 2,734 s each on 32 vCPUs (AMD EPYC, Intel Xeon).", "single points in VASP, in rev-vdW-DF2, optB88-vdW, BEEF-vdW, 3 runs (70 to 174 atoms): 636 to 2,178 s each on 32 vCPUs (AMD EPYC, Intel Xeon).", "single points in VASP, in r²SCAN+rVV10, 4 runs (36 to 174 atoms): 869 to 2,668 s each on 32 vCPUs (AMD EPYC).", "single points in VASP, in rev-vdW-DF2, with spin, 2 runs (70 to 174 atoms): 794 to 2,199 s each on 32 vCPUs (AMD EPYC, Intel Xeon).", "search over packings with the learned potential PET-MAD-S and D3, 6 runs (46 to 70 atoms): 144 to 455 s each on 16 vCPUs (AMD EPYC, Intel Xeon).", "rev-vdW-DF2 relaxation in VASP, with the learned potential PET-MAD-S choosing the steps, 2 runs (36 atoms): 517 to 812 s each on 16 vCPUs (AMD EPYC, Intel Xeon).", "single points in VASP, in rev-vdW-DF2, optB88-vdW, BEEF-vdW (36 atoms): 1,138 s on 16 vCPUs (AMD EPYC)."]}